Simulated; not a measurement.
{"series": "Pairs of Mg on a site of B with a defect on a site of N in zinc-blende BN, at the charge -1", "what_changes": "the partner", "about": "These values are gathered from the members' own records, and the series may have further members that aren't given here. A pair of members is compared in the methods that have both. The methods disagree on it if two put it in opposite orders, each by more than any stated margin, and it's otherwise too close to tell if one is within that margin. Signs are counted likewise. A percentage is null where the mean size is within the margin. Agreement between methods doesn't show that they're right.", "quantities": [{"quantity": "the relaxation volume with the Fermi level tied to the valence band's edge, in Å³", "methods_and_checks": ["Plane-wave PAW DFT, from supercells' stresses, with each method on its own lattice. Against measurements, and as a share of their mean size, HSE06 missed the volumes of 12 dopants in Si, Ge, GaAs and diamond by 20% on average, the pressure shifts of 16 levels in Si, Ge, GaAs and InP by 19%, and the traceless dipoles of 6 defects in Si and diamond by 26%, with every clear sign right. Most of those levels' shifts are largely the band's own. No other host was checked, and so no oxide or nitride."], "members": [{"member": "C on a site of N", "HSE06": 11.7, "DD-r²SCAN": 11.7, "r²SCAN": 11.8}, {"member": "a vacancy of N", "HSE06": 6.1, "DD-r²SCAN": 6.1, "r²SCAN": 6.2}], "agreement": {"margin": 0.7, "all methods": {"on_each_member's_sign": {"agree": 2, "disagree": 0}, "on_each_pair's_order": {"agree": 1, "disagree": 0}}, "DD-r²SCAN against HSE06": {"on_each_member's_sign": {"agree": 2, "disagree": 0}, "on_each_pair's_order": {"agree": 1, "disagree": 0}, "mean_difference": 0.0, "mean_absolute_difference_as_percent_of_the_mean_size": 0.0, "mean_absolute_difference_in_changes_between_members_as_percent_of_their_mean_size": 0.0}, "r²SCAN against HSE06": {"on_each_member's_sign": {"agree": 2, "disagree": 0}, "on_each_pair's_order": {"agree": 1, "disagree": 0}, "mean_difference": 0.1, "mean_absolute_difference_as_percent_of_the_mean_size": 1.1, "mean_absolute_difference_in_changes_between_members_as_percent_of_their_mean_size": 0.0}}}]}